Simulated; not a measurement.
{"formula": "Gd2Sc2Si2C", "space_group": "I4/mmm", "property": "orbital make-up of the electronic states", "method": {"name": "r²SCAN, with Löwdin's projections of the states", "program": "our DFT code", "known_error": "In our tests on 61 crystals, our DFT code and VASP agreed within 0.05 eV on a centre and 1 point on a share nine times in ten, but another choice of orbitals often changes a share by 10 to 60% of itself, and typically moves a centre by 0.1 eV, or by 0.3 for an early metal's d and 0.7 for a metal's p."}, "notes": ["Our DFT code projects the states on free atoms' orbitals, made orthogonal by Löwdin's method, and our own script averages over energy, so counts and shares are approximate.", "A shell's centre is the mean energy of the middle 80% of its filled states, over all its element's atoms, and its marks are the means around their 10% and 90% points. Its count includes its share of the bonds, so a formally empty shell has one too.", "r²SCAN puts Gd's filled 4f states about 3 eV too high, and its empty ones too low.", "Energies are from the Fermi level, and states are counted down to −12 eV, or −17 for Gd 5d, Sc 3d, Si 3p and C 2p. A shell may have gaps between its marks, so its centre is a mean and needn't be a level. Weight in a distant band can pull a mark far out, and the centre too.", "Densities of states are of both spins, and are converged to about 5%, except beside narrow peaks and in dips. Those at the Fermi level are averaged over about 0.1 eV, so beside a steep edge they take in its tail.", "The rest of the states lies in shells that aren't named, such as most elements' outer s, or in no orbital, as between the atoms. Most metals' empty p shells aren't projected on, so their neighbours' counts and shares take in part of that weight.", "The d shells of Gd and Sc are wide enough to take in part of the neighbours' states, so their weight in the filled states and at the Fermi level can be too high.", "These states are calculated without spin–orbit coupling, which would split Gd 4f.", "The remaining notes are on the crystal's structure and ground state.", "r²SCAN can choose the wrong magnetic order in a metal."], "structure": {"cell": {"a": 4.395, "c": 15.164}, "sites": [["Gd", "4e", 0, 0, 0.1657], ["Sc", "4c", 0, 0.5, 0], ["Si", "4e", 0, 0, 0.3693], ["C", "2a", 0, 0, 0]], "relaxed_in": "r²SCAN", "starting_structure": "a guess, made by putting other elements into another crystal's structure, and relaxing or resizing it with learned potentials"}, "values": {"filled_shells": {"Gd 5d": {"electrons_per_atom": 2.0, "centre_eV": null, "lower_mark_eV": null, "upper_mark_eV": -0.9}, "Gd 4f": {"electrons_per_atom": 7.0, "centre_eV": -5.48, "lower_mark_eV": -5.5, "upper_mark_eV": -5.4}, "Sc 3d": {"electrons_per_atom": 1.8, "centre_eV": null, "lower_mark_eV": null, "upper_mark_eV": -1.1}, "Si 3p": {"electrons_per_atom": 3.3, "centre_eV": -1.98, "lower_mark_eV": -3.5, "upper_mark_eV": -1.1}, "C 2p": {"electrons_per_atom": 3.4, "centre_eV": -2.52, "lower_mark_eV": -3.9, "upper_mark_eV": -1.5}}, "states_at_the_fermi_level_per_eV_per_atom": 0.075, "mean_states_per_eV_per_atom_in_ranges_from_the_fermi_level": {"−1.5 to 0 eV": 0.36, "−0.3 to 0 eV": 0.068, "0 to 0.3 eV": 0.27, "0 to 1.5 eV": 0.77}, "shares_at_the_fermi_level_percent": {"Gd 5d": 53, "Sc 3d": 26, "Si 3p": 10, "C 2p": 4, "Gd 4f": 3, "the rest": 4}, "states_at_the_fermi_level_per_eV_per_atom_of_its_element": {"Gd 5d": 0.14, "Gd 4f": 0.007, "Sc 3d": 0.069, "Si 3p": 0.028, "C 2p": 0.02}}, "ground_state": {"method": "r²SCAN", "program": "our DFT code", "energy_above_hull_meV_per_atom": 0, "magnetic_order": "antiferromagnetic"}, "notes_on_the_results": {"notes": ["Part of Gd 5d lies far down, among the s bands, which pull its lower mark down to −7.1 eV, and can pull its centre too, which comes out at −2.49 eV, so neither is given as a value.", "Part of Sc 3d lies far down, among the s bands, which pull its lower mark down to −7.1 eV, and can pull its centre too, which comes out at −2.47 eV, so neither is given as a value.", "Within 1.5 eV of the Fermi level the density of states, per eV and atom and averaged over about 0.1 eV, is highest (3.38) at the upper end of that range. Within 1.5 eV of the Fermi level it is lowest (0.058) at −0.05 eV."]}, "run_times": {"this_property": ["Our DFT code, r²SCAN single point with density of states (14 atoms, 405 k-points, 2,048-point k-mesh for the density of states, spin-polarised): 11 min on 16 vCPUs (Intel Xeon)."]}}